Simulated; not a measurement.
{"formula": "Ba4YSbO8", "space_group": "Cmmm", "property": "dielectric response", "method": {"name": "r²SCAN perturbation theory, at 0 K", "program": "dft", "known_error": "In our tests against measurements, in r²SCAN, electronic permittivities of main-group and closed-shell compounds were typically 4% too high (65 crystals)."}, "notes": ["The indices and the reflectance, at normal incidence, hold well below the gap and above the vibrations, and the polarisability is by Clausius and Mossotti's relation. A single permittivity is a mean over directions, and the single index and the reflectance follow from the mean electronic permittivity. The principal indices are listed lowest first, and the birefringence is their spread.", "Tensors have x along a and y in the plane of a and b, and a Born tensor is that of the atom at its site's listed position, with a row for each direction of the field. An element's sites are numbered in the structure's order.", "The listed frequencies are harmonic, at Γ and transverse, with each degenerate set given once, and a negative one is imaginary. Stability away from Γ wasn't calculated.", "The values leave out spin–orbit coupling.", "The remaining notes are on the crystal's structure and ground state.", "The gap in r²SCAN is typically 20 to 30% too narrow, by our tests."], "structure": {"cell": {"a": 5.933, "b": 13.514, "c": 5.962}, "sites": [["Ba", "4i", 0, 0.3528, 0], ["Ba", "4j", 0, 0.1482, 0.5], ["Y", "2a", 0, 0, 0], ["Sb", "2c", 0.5, 0, 0.5], ["O", "4i", 0, 0.1661, 0], ["O", "4j", 0, 0.3495, 0.5], ["O", "8o", 0.2616, 0, 0.2672]], "relaxed_in": "r²SCAN", "starting_structure": "a guess, made by putting other elements into another crystal's structure, and relaxing or resizing it with learned potentials"}, "values": {"static_permittivity": null, "electronic_permittivity": 3.86, "ionic_permittivity": null, "refractive_index": 1.97, "principal_refractive_indices": [1.952, 1.954, 1.992], "birefringence": 0.04, "reflectance_below_the_gap": 0.106, "electronic_polarisability_Å3_per_formula_unit": 27.9, "static_permittivity_tensor": null, "electronic_permittivity_tensor": [[3.82, 0, 0], [0, 3.97, 0], [0, 0, 3.81]], "born_charges_e": [{"site": "Ba1", "mean": 2.64, "tensor": [[2.43, 0, 0], [0, 3.04, 0], [0, 0, 2.44]]}, {"site": "Ba2", "mean": 2.67, "tensor": [[2.62, 0, 0], [0, 2.84, 0], [0, 0, 2.57]]}, {"site": "Y", "mean": 4.07, "tensor": [[4.05, 0, 0], [0, 4.01, 0], [0, 0, 4.17]]}, {"site": "Sb", "mean": 4.71, "tensor": [[4.88, 0, 0], [0, 4.5, 0], [0, 0, 4.74]]}, {"site": "O1", "mean": -2.59, "tensor": [[-2.16, 0, 0], [0, -3.45, 0], [0, 0, -2.17]]}, {"site": "O2", "mean": -2.3, "tensor": [[-2.03, 0, 0], [0, -2.87, 0], [0, 0, -1.98]]}, {"site": "O3", "mean": -2.4, "tensor": [[-2.66, 0, -0.63], [0, -1.9, 0], [-0.64, 0, -2.65]]}], "infrared_active_frequencies_cm-1": [33, 61, 100, 105, 117, 143, 150, 172, 205, 221, 227, 259, 260, 339, 348, 349, 424, 503, 630, 632], "permittivity_that_each_adds": null, "other_optical_frequencies_cm-1": [-46, 68, 87, 87, 109, 119, 125, 152, 159, 192, 204, 269, 353, 356, 392, 462, 516, 589, 744], "highest_polar_longitudinal_frequency_cm-1": 695}, "ground_state": {"method": "r²SCAN", "program": "dft", "energy_above_hull_meV_per_atom": 0, "magnetic_order": "none"}, "notes_on_the_results": {"notes": ["The static permittivity is too unsure to count as a result. A vibration at Γ is imaginary, at 46i cm⁻¹, so in r²SCAN the crystal would distort, unless zero-point motion or heat holds it. The ions' response holds only at a minimum. Moving the atoms along the vibration at 46i cm⁻¹ would lower the space group to C2/m. As calculated, the static permittivity would be 36.4 along a, 15.7 along b and 111 along c, with a mean of 54.3.", "The lowest optical vibration's kinetic energy is 63% O and 37% Ba, and the highest one's 100% O.", "By site, the lowest vibration's kinetic energy is 44% O1, 35% Ba2 and 12% O3.", "The structure's symmetry forbids piezoelectricity."]}, "run_times": {"this_property": ["r²SCAN DFPT Γ-point phonons, permittivity and Born charges with their ground state (14 atoms, 36 k-points, further k-points of its own for the field's response): 33 s on 16 vCPUs (AMD EPYC)."]}}